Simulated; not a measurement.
{"material": "I23 Bi₁₂GeO₂₀(110) on P-4m2 AlInP₂(112) [zincblende (110)]", "family": "junctions of semiconductors and insulators", "design": {"substrate": "AlInP2", "film": "Bi12GeO20", "fit": 1}, "method": "One abrupt interface between two stoichiometric slabs in vacuum, at 0 K, with the film strained to the substrate. Indices are on the axes of each space group's standard setting. Each crystal was relaxed beforehand in r²SCAN+rVV10 in VASP. The learned potential PET-MAD ranked its faces and endings, and with D3 chose the arrangement, and but for magnetic metals and some other magnets set the film's thinning and inner displacements and each slab's far face, which DFT holds as they are. r²SCAN+rVV10 in our DFT code (PAW, 480 eV, dipole correction) relaxed up to 6 Å on each side of the interface, and the same atoms of each slab alone, for up to three pairs of endings. The values are those of the pair with the highest work of separation less the cost of its two cuts, which is the potential's less what the bare slabs gain in DFT. Band edges are those of the unstrained bulk crystals in HSE06, plus any spin–orbit shift, lined up by the atoms' potentials in each slab's middle, and followed to the interface along any field there. The spin–orbit shifts of Bi₁₂GeO₂₀ are HSE06's own, on that build. They're how far the whole zone's edges move, against the mean potential, when the coupling is turned on. The spin–orbit shifts of AlInP₂ are from r²SCAN in VASP.", "check_against_measurements": {"summary": "The valence offsets were compared with published measurements on 103 pairs, whatever face was measured, and the conduction offsets on 40, many of them derived from measured gaps. They were 0.91 and 0.93 eV off (root mean square). Half of the valence offsets were within 0.38 eV, but 19 missed by over 1 eV, and the worst by 3.9 eV. Sorted afterwards, those with a face that is said to be made neutral by a partly filled plane, or with a warning of a field, did no better than predicting no change, and those with a gap of over 6 eV were about 1.2 eV off. The work and the dipole are unchecked. About a fifth of the library was added after this comparison: most of its magnets, ordered alloys and semimetals, every crystal of over 24 atoms, and those with Pr, Nd or a noble gas.", "properties": {"valence offset": {"bar": "missed, with a mean error in a change of 0.92 eV, against a bar of 0.35 and 1.76 for predicting no change", "least_change_taken_as_resolved": "0.95 eV"}, "conduction offset": {"bar": "missed, with a mean error in a change of 0.70 eV, against a bar of 0.35 and 1.42 for predicting no change", "least_change_taken_as_resolved": "0.95 eV"}}}, "warnings": ["AlInP₂ is a small ordered cell, which stands for a crystal whose mixed atoms are usually disordered. Its gap and band edges may differ from a random one's by a few tenths of an eV.", "Only those faces of Bi₁₂GeO₂₀ that have small cells were tried, so it may have one of lower energy.", "Nothing tests how far the two crystals would react in time, or whether this interface could be grown. Other faces, endings or oxygen contents can give very different values."], "caution": "Some of these results are doubtful; see the notes after them.", "substrate": {"formula": "AlInP2", "space_group": "P-4m2", "lattice_lengths_A": [4.0, 4.0, 5.688], "face": "(112)", "cells_in_the_ending": 1, "outer_planes_before_relaxing": "AlInP₂, AlInP₂ at 2.1 Å", "on_the_relaxed_bare_face": "each element's outermost atom lies at a depth of 0.0 Å for P, 0.7 Å for In and 0.8 Å for Al", "hse06_gap_eV": 2.19, "r2scan_rvv10_gap_without_spin_orbit_coupling_eV": 1.84, "spin_orbit_coupling_included": true, "bare_ionisation_energy_eV": 5.84, "bare_electron_affinity_eV": 3.65}, "film": {"formula": "Bi12GeO20", "space_group": "I23", "lattice_lengths_A": [10.113, 10.113, 10.113], "face": "(110)", "cells_in_the_ending": 1, "outer_planes_before_relaxing": "Bi, O₄ at 0.9 Å, Bi₂ at 1.3 Å, O₂ at 1.8 Å (the cut goes through a plane of Bi₂, and leaves it partly filled, with Bi)", "on_the_relaxed_bare_face": "each element's outermost atom lies at a depth of 0.0 Å for Bi, 0.2 Å for O and 3.5 Å for Ge", "note": "The lattice lengths are the unstrained crystal's, and the bare levels the strained film's.", "hse06_gap_eV": 3.22, "r2scan_rvv10_gap_without_spin_orbit_coupling_eV": 2.82, "spin_orbit_coupling_included": true, "bare_ionisation_energy_eV": 6.15, "bare_electron_affinity_eV": 2.94}, "fit": "2 cells of Bi₁₂GeO₂₀(110) on 3 of AlInP₂(112), with [001] along [20-1], in 136.1 Å² and 306 atoms; the film is strained by −2.9% and −3.1% in the plane and +2.8% along its normal", "values": {"valence_offset_eV": -1.0, "conduction_offset_eV": 0.03, "work_of_separation_J_per_m2": 0.94, "shortest_distance_across_A": 1.74, "interface_dipole_eV": -0.69, "alignment": "between types I and II, as the two conduction edges are nearly level"}, "standard_errors": {}, "definitions": {"valence_offset_eV": "The film's valence edge less the substrate's.", "conduction_offset_eV": "The film's conduction edge less the substrate's.", "work_of_separation_J_per_m2": "The energy to part the interface into two relaxed slabs, with the film still strained.", "shortest_distance_across_A": "The shortest distance between an atom of the substrate and one of the film.", "interface_dipole_eV": "How far joining raises the film's levels against the substrate's, from where a common vacuum level puts them."}, "search": ["the learned potential PET-MAD, with D3's dispersion, relaxed 32 placings, and has a work of separation of 0.95 J/m² for this one", "AlInP₂ ends, before relaxing and in one cell of its face, in AlInP₂, AlInP₂ at 2.1 Å", "Bi₁₂GeO₂₀ ends, before relaxing and in one cell of its face, in Bi, O₄ at 0.9 Å, Bi₂ at 1.3 Å, O₂ at 1.8 Å (the cut goes through a plane of Bi₂, and leaves it partly filled, with Bi)", "AlInP₂'s indices are on its ordered cell's axes, and its (112) is the (110) face of its parent zincblende", "Bi₁₂GeO₂₀ is chiral, and the search may have laid it in either hand"], "other_endings": [], "bonding": "shortest distance across 1.74 Å (O–Al, the film's atom first); contacts within 1.17 times their covalent radii and 0.7 Å of both atoms' shortest: O–Al 2.2 per nm² at 1.74–1.75 Å, Bi–P 1.5 per nm² at 2.64–2.67 Å, Bi–In 0.7 per nm² at 3.24 Å", "structure": {"cell_A": [[5.656, 8.022, 0.0], [-11.313, 8.022, 0.0], [0.0, 0.0, 53.76]], "symbols": "P In Al P P In Al P P In Al P P In Al P P In Al P P In Al P P In Al P P In Al P P In Al P P In Al P P In Al P P In Al P P In Al P P In Al P P In Al P P In Al P P In Al P P In Al P P In Al P P In Al P P In Al P P In Al P P In Al P P In Al P P In Al P P In Al P P In Al P Bi O O O O Bi Bi O O O Bi Bi Bi O Ge O O O O O Bi Bi Bi O O O Bi Bi O O O O Bi Bi O O O O Bi Bi O O O Bi Bi Bi O Ge O O O O O Bi Bi Bi O O O Bi Bi O O O O Bi Bi O O O O Bi Bi O O O Bi Bi Bi O Ge O O O O O Bi Bi Bi O O O Bi Bi O O O O Bi Bi O O O O Bi Bi O O O Bi Bi Bi O Ge O O O O O Bi Bi Bi O O O Bi Bi O O O O Bi Bi O O O O Bi Bi O O O Bi Bi Bi O Ge O O O O O Bi Bi Bi O O O Bi Bi O O O O Bi Bi O O O O Bi Bi O O O Bi Bi Bi O Ge O O O O O Bi Bi Bi O O O Bi Bi O O O O Bi", "substrate_atoms": 108, "positions_from_the_learned_potential_A": [[-7.13, 5.84, 6.79], [5.26, 7.99, 7.47], [-0.42, 11.93, 7.52], [-1.68, 10.06, 6.96], [-4.26, 11.87, 8.99], [-2.83, 13.96, 8.97], [-2.84, 9.97, 9.02], [-4.23, 8.04, 9.19], [-1.43, 9.88, 10.97], [-5.68, 11.98, 11.11], [-5.67, 15.98, 11.1], [-7.11, 6.05, 11.14], [-9.9, 7.88, 12.99], [-2.83, 9.97, 13.08], [-2.83, 13.98, 13.08], [-4.24, 12.07, 13.17], [-7.07, 5.88, 15.0], [-5.66, 16.0, 15.09], [-5.66, 11.99, 15.09], [-1.41, 10.07, 15.18], [-4.24, 11.91, 17.0], [-2.83, 14.0, 17.09], [-2.83, 9.99, 17.09], [-4.24, 8.08, 17.18], [-1.44, 9.9, 19.05], [-5.66, 11.95, 19.11], [5.63, 7.99, 19.06], [-7.07, 6.1, 19.17], [-9.93, 7.91, 20.97], [-2.72, 10.05, 21.27], [-2.87, 13.98, 21.06], [-4.25, 12.04, 21.2], [-7.36, 5.85, 23.04], [-6.08, 7.94, 22.79], [-5.69, 11.83, 23.08], [-1.2, 10.23, 23.35], [-7.13, 13.87, 6.79], [-0.39, 7.99, 7.47], [-6.08, 11.93, 7.52], [-7.33, 10.06, 6.96], [1.39, 3.85, 8.99], [2.83, 5.94, 8.97], [-8.5, 9.97, 9.02], [-9.89, 8.04, 9.19], [-7.09, 9.88, 10.97], [-0.03, 3.96, 11.11], [-0.02, 7.96, 11.1], [4.2, 6.05, 11.14], [1.41, 7.88, 12.99], [-8.48, 9.97, 13.08], [2.83, 5.96, 13.08], [1.41, 4.05, 13.17], [-7.07, 13.9, 15.0], [-0.0, 7.98, 15.09], [0.0, 3.97, 15.09], [-7.07, 10.07, 15.18], [1.41, 3.89, 17.0], [2.83, 5.98, 17.09], [-8.48, 9.99, 17.09], [-9.9, 8.08, 17.18], [-7.11, 9.88, 19.04], [-0.01, 3.96, 19.1], [0.01, 8.02, 19.07], [4.25, 6.04, 19.2], [1.53, 7.94, 20.92], [-8.47, 10.0, 21.2], [2.75, 5.92, 21.06], [1.36, 4.04, 21.23], [-7.14, 13.8, 22.92], [5.23, 8.08, 22.71], [-0.01, 3.92, 23.18], [-7.19, 10.06, 23.39], [-1.48, 5.84, 6.79], [-6.05, 7.99, 7.47], [-0.42, 3.91, 7.52], [-1.68, 2.04, 6.96], [-4.26, 3.85, 8.99], [-2.83, 5.94, 8.97], [2.82, 9.97, 9.02], [1.42, 8.04, 9.19], [-1.43, 1.86, 10.97], [-0.03, 11.98, 11.11], [-5.67, 7.96, 11.1], [-1.46, 6.05, 11.14], [-4.24, 7.88, 12.99], [2.83, 9.97, 13.08], [-2.83, 5.96, 13.08], [-4.24, 4.05, 13.17], [-1.41, 5.88, 15.0], [-5.66, 7.98, 15.09], [0.0, 11.99, 15.09], [-1.41, 2.05, 15.18], [-4.24, 3.89, 17.0], [-2.83, 5.98, 17.09], [2.83, 9.99, 17.09], [1.41, 8.08, 17.18], [-1.43, 1.88, 19.01], [-0.04, 12.0, 19.05], [-5.63, 8.01, 19.12], [-1.38, 6.1, 19.18], [-4.2, 7.96, 21.08], [-2.78, 2.09, 21.17], [-2.83, 6.01, 21.05], [-4.23, 4.13, 21.06], [-1.39, 5.91, 22.98], [-0.14, 8.1, 22.73], [-5.61, 4.24, 22.97], [-1.55, 2.12, 23.38], [-3.23, 12.88, 46.97], [-5.06, 11.57, 46.72], [-4.66, 14.25, 46.38], [0.97, 1.48, 46.09], [3.63, 5.17, 46.02], [-4.03, 9.86, 45.76], [-5.84, 7.01, 45.61], [-7.62, 5.97, 45.56], [-3.13, 11.7, 45.1], [-7.3, 8.96, 44.89], [-5.88, 12.95, 45.08], [-9.57, 7.99, 44.89], [-0.96, 11.52, 44.48], [-6.03, 15.34, 44.36], [-6.69, 9.74, 43.46], [-4.45, 3.36, 43.3], [-2.08, 1.78, 43.65], [-5.67, 6.63, 43.5], [-9.98, 9.7, 43.38], [-1.61, 12.3, 42.57], [4.55, 7.64, 42.43], [-7.49, 6.46, 42.23], [-3.99, 11.73, 42.03], [-7.1, 8.9, 41.97], [-6.09, 13.71, 41.73], [-10.09, 7.72, 41.51], [-9.58, 9.72, 41.26], [-7.47, 12.36, 40.96], [-3.19, 10.17, 40.87], [-6.09, 6.38, 40.66], [-3.25, 13.17, 40.58], [-5.59, 11.32, 40.55], [2.72, 9.25, 39.8], [-4.66, 14.47, 39.74], [-8.42, 7.32, 39.0], [1.03, 10.14, 38.97], [-7.24, 13.21, 38.89], [-10.3, 9.19, 38.67], [-6.82, 5.88, 38.58], [-2.93, 11.02, 38.29], [-4.65, 9.89, 38.02], [-5.99, 7.64, 37.83], [-4.46, 12.98, 37.57], [-8.58, 8.93, 37.5], [-6.71, 11.93, 37.32], [4.59, 7.63, 37.13], [-0.35, 11.37, 36.99], [-3.86, 13.76, 36.1], [-10.07, 7.41, 36.02], [-7.77, 5.78, 36.17], [-2.8, 10.63, 36.11], [-7.16, 13.73, 36.09], [4.03, 8.27, 35.21], [-1.14, 11.69, 35.07], [-4.64, 10.46, 34.88], [-6.84, 7.69, 34.69], [-4.4, 12.93, 34.64], [-8.93, 9.71, 34.37], [-7.25, 11.73, 34.18], [-6.75, 13.73, 33.91], [-10.3, 8.35, 33.61], [-6.02, 6.16, 33.52], [-3.26, 10.39, 33.31], [2.41, 9.16, 33.23], [-8.41, 7.31, 33.2], [-2.93, 13.26, 32.46], [1.0, 10.46, 32.4], [-5.59, 11.33, 31.65], [-4.63, 14.15, 31.62], [-10.07, 9.2, 31.54], [-7.47, 13.2, 31.33], [-3.99, 9.89, 31.23], [-5.76, 7.01, 30.95], [-7.47, 5.86, 30.68], [-3.23, 11.67, 30.49], [-7.22, 9.0, 30.31], [-5.74, 12.91, 30.15], [-9.47, 7.91, 30.01], [-1.2, 11.58, 29.7], [-5.88, 15.49, 29.38], [-6.66, 9.82, 28.86], [-4.47, 3.48, 28.71], [-4.88, 9.72, 28.9], [2.78, 6.73, 28.72], [-1.54, 9.57, 28.65], [-1.95, 12.18, 27.85], [4.42, 8.04, 27.61], [-7.55, 6.55, 27.46], [-4.1, 11.69, 26.84], [-7.03, 8.94, 27.39], [-5.99, 14.28, 26.16], [-9.08, 7.78, 26.13], [-9.0, 9.82, 26.52], [-7.68, 13.16, 25.46], [-3.25, 9.95, 26.18], [-5.91, 6.42, 26.16], [-2.99, 13.25, 25.91], [-5.02, 12.18, 24.66], [-4.27, 14.38, 24.75], [-0.4, 4.86, 46.97], [-2.23, 3.55, 46.72], [-1.83, 6.23, 46.38], [-1.86, 9.5, 46.09], [-4.85, 5.17, 46.02], [-1.2, 1.84, 45.76], [2.64, 7.01, 45.61], [0.86, 5.97, 45.56], [-0.3, 3.68, 45.1], [1.18, 8.96, 44.89], [-3.06, 4.93, 45.08], [-1.09, 7.99, 44.89], [1.86, 3.5, 44.48], [-3.2, 7.32, 44.36], [1.8, 9.74, 43.46], [-7.28, 11.38, 43.3], [-4.91, 9.8, 43.65], [2.81, 6.63, 43.5], [-1.5, 9.7, 43.38], [1.22, 4.27, 42.57], [-3.93, 7.64, 42.43], [1.0, 6.46, 42.23], [-1.16, 3.71, 42.03], [1.38, 8.9, 41.97], [-3.26, 5.69, 41.73], [-1.61, 7.72, 41.51], [-1.09, 9.72, 41.26], [-4.64, 4.34, 40.96], [-0.36, 2.15, 40.87], [2.4, 6.38, 40.66], [-0.42, 5.15, 40.58], [-2.76, 3.3, 40.55], [-5.76, 9.25, 39.8], [-1.83, 6.45, 39.74], [0.06, 7.32, 39.0], [-7.46, 10.14, 38.97], [-4.41, 5.19, 38.89], [-1.81, 9.19, 38.67], [1.67, 5.88, 38.58], [-0.1, 3.0, 38.29], [-1.82, 1.87, 38.02], [2.5, 7.64, 37.83], [-1.63, 4.96, 37.57], [-0.09, 8.93, 37.5], [-3.88, 3.91, 37.32], [-3.89, 7.63, 37.13], [-8.84, 11.37, 36.99], [-1.04, 5.74, 36.1], [-1.59, 7.41, 36.02], [0.72, 5.78, 36.17], [0.03, 2.61, 36.11], [-4.34, 5.71, 36.09], [-4.45, 8.27, 35.21], [1.69, 3.67, 35.07], [-1.81, 2.44, 34.88], [1.65, 7.69, 34.69], [-1.57, 4.91, 34.64], [-0.44, 9.71, 34.37], [-4.42, 3.71, 34.18], [-3.92, 5.71, 33.91], [-1.81, 8.35, 33.61], [2.47, 6.16, 33.52], [-0.43, 2.37, 33.31], [-6.08, 9.16, 33.23], [0.07, 7.31, 33.2], [-0.11, 5.24, 32.46], [-7.48, 10.46, 32.4], [-2.77, 3.3, 31.65], [-1.8, 6.13, 31.62], [-1.58, 9.2, 31.54], [-4.64, 5.18, 31.33], [-1.16, 1.87, 31.23], [2.73, 7.01, 30.95], [0.98, 5.94, 30.69], [-0.29, 3.6, 30.48], [1.22, 9.04, 30.24], [-2.94, 4.9, 30.14], [-1.03, 7.87, 30.03], [1.7, 3.7, 29.56], [-3.14, 7.36, 29.64], [1.8, 9.86, 28.79], [-7.17, 11.47, 28.75], [-2.09, 1.83, 28.81], [-5.6, 6.64, 28.83], [-9.58, 9.7, 28.65], [0.98, 4.32, 27.63], [-4.16, 7.88, 27.86], [1.06, 6.79, 27.42], [-0.61, 3.6, 26.36], [1.24, 9.0, 27.35], [-3.12, 5.62, 26.51], [-1.32, 7.71, 26.02], [-1.15, 9.76, 26.48], [-4.92, 4.56, 26.25], [0.09, 1.66, 26.4], [2.39, 6.78, 25.83], [0.7, 4.06, 24.77], [-4.47, 4.74, 24.2], [-2.94, 6.94, 24.85]], "relaxed_positions_A": [[-7.13, 5.84, 6.79], [5.26, 7.99, 7.47], [-0.42, 11.93, 7.52], [-1.68, 10.06, 6.96], [-4.26, 11.87, 8.99], [-2.83, 13.96, 8.97], [-2.84, 9.97, 9.02], [-4.23, 8.04, 9.19], [-1.43, 9.88, 10.97], [-5.68, 11.98, 11.11], [-5.67, 15.98, 11.1], [-7.11, 6.05, 11.14], [-9.9, 7.88, 12.99], [-2.83, 9.97, 13.08], [-2.83, 13.98, 13.08], [-4.24, 12.07, 13.17], [-7.07, 5.88, 15.0], [-5.66, 16.0, 15.09], [-5.66, 11.99, 15.09], [-1.41, 10.07, 15.18], [-4.24, 11.91, 17.0], [-2.83, 14.0, 17.09], [-2.83, 9.99, 17.09], [-4.24, 8.08, 17.18], [-1.45, 9.9, 19.05], [-5.65, 11.94, 19.11], [5.63, 7.99, 19.07], [-7.08, 6.1, 19.18], [-9.94, 7.91, 20.99], [-2.71, 10.04, 21.28], [-2.87, 13.99, 21.07], [-4.24, 12.04, 21.21], [-7.37, 5.85, 23.07], [-6.09, 7.94, 22.84], [-5.69, 11.83, 23.09], [-1.21, 10.24, 23.37], [-7.13, 13.87, 6.79], [-0.39, 7.99, 7.47], [-6.08, 11.93, 7.52], [-7.33, 10.06, 6.96], [1.39, 3.85, 8.99], [2.83, 5.94, 8.97], [-8.5, 9.97, 9.02], [-9.89, 8.04, 9.19], [-7.09, 9.88, 10.97], [-0.03, 3.96, 11.11], [-0.02, 7.96, 11.1], [4.2, 6.05, 11.14], [1.41, 7.88, 12.99], [-8.48, 9.97, 13.08], [2.83, 5.96, 13.08], [1.41, 4.05, 13.17], [-7.07, 13.9, 15.0], [0.0, 7.98, 15.09], [0.0, 3.97, 15.09], [-7.07, 10.07, 15.18], [1.41, 3.89, 17.0], [2.83, 5.98, 17.09], [-8.48, 9.99, 17.09], [-9.9, 8.08, 17.18], [-7.11, 9.88, 19.05], [-0.01, 3.96, 19.1], [0.0, 8.02, 19.07], [4.25, 6.04, 19.2], [1.52, 7.94, 20.93], [-8.47, 10.0, 21.21], [2.75, 5.91, 21.06], [1.35, 4.03, 21.25], [-7.14, 13.8, 22.93], [5.2, 8.1, 22.72], [-0.02, 3.93, 23.21], [-7.2, 10.07, 23.42], [-1.48, 5.84, 6.79], [-6.05, 7.99, 7.47], [-0.42, 3.91, 7.52], [-1.68, 2.04, 6.96], [-4.26, 3.85, 8.99], [-2.83, 5.94, 8.97], [2.82, 9.97, 9.02], [1.42, 8.04, 9.19], [-1.43, 1.86, 10.97], [-0.03, 11.98, 11.11], [-5.67, 7.96, 11.1], [-1.46, 6.05, 11.14], [-4.24, 7.88, 12.99], [2.83, 9.97, 13.08], [-2.83, 5.96, 13.08], [-4.24, 4.05, 13.17], [-1.41, 5.88, 15.0], [-5.66, 7.98, 15.09], [0.0, 11.99, 15.09], [-1.41, 2.05, 15.18], [-4.24, 3.89, 17.0], [-2.83, 5.98, 17.09], [2.83, 9.99, 17.09], [1.41, 8.08, 17.18], [-1.44, 1.88, 19.02], [-0.04, 12.0, 19.05], [-5.64, 8.01, 19.12], [-1.38, 6.1, 19.18], [-4.22, 7.96, 21.1], [-2.78, 2.08, 21.17], [-2.83, 6.03, 21.06], [-4.22, 4.14, 21.06], [-1.39, 5.93, 22.99], [-0.12, 8.11, 22.77], [-5.6, 4.24, 22.97], [-1.59, 2.15, 23.42], [-3.22, 12.88, 46.96], [-5.05, 11.57, 46.71], [-4.65, 14.25, 46.37], [0.98, 1.48, 46.08], [3.64, 5.17, 46.01], [-4.02, 9.86, 45.75], [-5.84, 7.01, 45.6], [-7.61, 5.97, 45.55], [-3.12, 11.7, 45.1], [-7.29, 8.96, 44.88], [-5.88, 12.95, 45.07], [-9.56, 7.99, 44.88], [-0.96, 11.52, 44.47], [-6.02, 15.34, 44.35], [-6.68, 9.74, 43.45], [-4.44, 3.36, 43.29], [-2.07, 1.78, 43.64], [-5.66, 6.63, 43.49], [-9.98, 9.7, 43.37], [-1.6, 12.3, 42.56], [4.56, 7.64, 42.42], [-7.48, 6.46, 42.22], [-3.98, 11.73, 42.02], [-7.09, 8.9, 41.96], [-6.08, 13.72, 41.72], [-10.08, 7.72, 41.5], [-9.57, 9.72, 41.25], [-7.46, 12.36, 40.95], [-3.18, 10.17, 40.86], [-6.08, 6.38, 40.65], [-3.24, 13.17, 40.57], [-5.58, 11.32, 40.54], [2.73, 9.25, 39.79], [-4.65, 14.47, 39.73], [-8.41, 7.32, 38.99], [1.03, 10.14, 38.96], [-7.23, 13.21, 38.88], [-10.29, 9.19, 38.66], [-6.81, 5.88, 38.57], [-2.92, 11.02, 38.28], [-4.64, 9.89, 38.01], [-5.98, 7.64, 37.82], [-4.45, 12.99, 37.56], [-8.57, 8.93, 37.49], [-6.7, 11.93, 37.31], [4.6, 7.63, 37.12], [-0.34, 11.37, 36.98], [-3.86, 13.76, 36.09], [-10.06, 7.41, 36.02], [-7.76, 5.78, 36.16], [-2.79, 10.63, 36.1], [-7.15, 13.73, 36.08], [4.04, 8.27, 35.2], [-1.13, 11.69, 35.06], [-4.63, 10.46, 34.87], [-6.83, 7.69, 34.68], [-4.39, 12.93, 34.63], [-8.92, 9.71, 34.36], [-7.24, 11.73, 34.17], [-6.74, 13.73, 33.9], [-10.29, 8.35, 33.6], [-6.01, 6.16, 33.51], [-3.25, 10.39, 33.3], [2.41, 9.16, 33.22], [-8.4, 7.31, 33.19], [-2.92, 13.26, 32.45], [1.01, 10.46, 32.39], [-5.58, 11.33, 31.64], [-4.62, 14.15, 31.61], [-10.06, 9.2, 31.53], [-7.46, 13.2, 31.32], [-3.98, 9.9, 31.22], [-5.75, 7.01, 30.94], [-7.46, 5.87, 30.67], [-3.23, 11.67, 30.49], [-7.22, 9.0, 30.31], [-5.73, 12.92, 30.14], [-9.46, 7.91, 30.01], [-1.18, 11.59, 29.7], [-5.88, 15.48, 29.38], [-6.66, 9.81, 28.86], [-4.46, 3.47, 28.72], [-4.88, 9.72, 28.91], [2.77, 6.73, 28.71], [-1.55, 9.58, 28.67], [-1.88, 12.19, 27.84], [4.42, 8.02, 27.6], [-7.54, 6.5, 27.46], [-4.17, 11.69, 26.76], [-7.01, 8.93, 27.39], [-6.0, 14.26, 26.19], [-9.09, 7.78, 26.17], [-8.99, 9.81, 26.53], [-7.7, 13.16, 25.46], [-3.26, 9.94, 26.18], [-5.9, 6.41, 26.16], [-3.0, 13.23, 25.92], [-5.02, 12.16, 24.67], [-4.26, 14.41, 24.75], [-0.39, 4.86, 46.96], [-2.22, 3.55, 46.71], [-1.82, 6.23, 46.37], [-1.85, 9.5, 46.08], [-4.85, 5.17, 46.01], [-1.19, 1.84, 45.75], [2.65, 7.01, 45.6], [0.87, 5.97, 45.55], [-0.3, 3.68, 45.1], [1.19, 8.96, 44.88], [-3.05, 4.93, 45.07], [-1.08, 7.99, 44.88], [1.87, 3.5, 44.47], [-3.19, 7.32, 44.35], [1.8, 9.74, 43.45], [-7.27, 11.38, 43.29], [-4.9, 9.8, 43.64], [2.82, 6.63, 43.49], [-1.49, 9.7, 43.37], [1.23, 4.28, 42.56], [-3.92, 7.64, 42.42], [1.01, 6.46, 42.22], [-1.15, 3.71, 42.02], [1.39, 8.9, 41.96], [-3.25, 5.69, 41.72], [-1.6, 7.72, 41.5], [-1.08, 9.72, 41.25], [-4.63, 4.34, 40.95], [-0.35, 2.15, 40.86], [2.41, 6.38, 40.65], [-0.41, 5.15, 40.57], [-2.75, 3.3, 40.54], [-5.75, 9.25, 39.79], [-1.82, 6.45, 39.73], [0.07, 7.32, 38.99], [-7.45, 10.14, 38.96], [-4.4, 5.19, 38.88], [-1.8, 9.19, 38.66], [1.68, 5.88, 38.57], [-0.09, 3.0, 38.28], [-1.81, 1.87, 38.01], [2.51, 7.64, 37.82], [-1.63, 4.96, 37.56], [-0.08, 8.93, 37.49], [-3.87, 3.91, 37.31], [-3.88, 7.63, 37.12], [-8.83, 11.37, 36.98], [-1.03, 5.74, 36.09], [-1.58, 7.41, 36.02], [0.72, 5.78, 36.16], [0.03, 2.61, 36.1], [-4.33, 5.71, 36.08], [-4.44, 8.27, 35.2], [1.69, 3.67, 35.06], [-1.81, 2.44, 34.87], [1.66, 7.69, 34.68], [-1.56, 4.91, 34.63], [-0.43, 9.71, 34.36], [-4.41, 3.71, 34.17], [-3.91, 5.71, 33.9], [-1.8, 8.35, 33.6], [2.48, 6.16, 33.51], [-0.42, 2.37, 33.3], [-6.07, 9.16, 33.22], [0.08, 7.31, 33.19], [-0.1, 5.24, 32.45], [-7.48, 10.46, 32.39], [-2.76, 3.31, 31.64], [-1.79, 6.13, 31.61], [-1.57, 9.2, 31.53], [-4.63, 5.18, 31.32], [-1.15, 1.87, 31.22], [2.74, 7.01, 30.94], [0.99, 5.94, 30.69], [-0.28, 3.6, 30.48], [1.23, 9.04, 30.24], [-2.93, 4.9, 30.13], [-1.02, 7.87, 30.02], [1.71, 3.7, 29.56], [-3.14, 7.36, 29.63], [1.81, 9.86, 28.79], [-7.18, 11.47, 28.74], [-2.09, 1.84, 28.8], [-5.59, 6.63, 28.82], [-9.58, 9.7, 28.65], [0.99, 4.3, 27.64], [-4.16, 7.89, 27.86], [1.05, 6.79, 27.41], [-0.62, 3.59, 26.38], [1.23, 8.99, 27.35], [-3.1, 5.64, 26.5], [-1.3, 7.73, 26.05], [-1.16, 9.8, 26.5], [-4.88, 4.57, 26.24], [0.09, 1.65, 26.41], [2.4, 6.8, 25.84], [0.7, 4.06, 24.8], [-4.47, 4.76, 24.19], [-2.92, 6.99, 24.85]], "largest_force_eV_per_A": 0.071}, "notes_on_the_results": {"warnings": ["Bi₁₂GeO₂₀'s bare levels, and so the dipole, are those of its partly filled plane, and may be far from a real surface's. So may the line-up, where the crystals hardly bond.", "The joined cell has rearranged, moving an atom of O in Bi₁₂GeO₂₀ by 2.8 Å, and another search could end elsewhere.", "The crystals have begun to react or mix, and the values include that. These atoms have lost at least half of their shortest bonds to their own crystal, and are bonded to the other: 1 O of Bi₁₂GeO₂₀ (from Bi to Al).", "The comparison with measurements had no search of the whole zone, and took every spin–orbit shift from r²SCAN, so it doesn't test how the edges of Bi₁₂GeO₂₀ are found here."]}, "run_times": ["structure search with the learned potential PET-MAD and D3 (306 atoms): 1,449 s on 16 vCPUs (AMD EPYC).", "r²SCAN+rVV10 potentials and edges of a bulk crystal in our DFT code, 2 runs (4 to 33 atoms): 5 to 10 s each on 16 vCPUs (AMD EPYC).", "HSE06 band edges of a bulk crystal in our DFT code (4 atoms): 7 s on 16 vCPUs (AMD EPYC).", "HSE06 band edges of a bulk crystal in our DFT code (33 atoms): 19 s on 60 vCPUs (AMD EPYC).", "r²SCAN+rVV10 relaxation of a slab in our DFT code, 3 runs (108 to 306 atoms): 68 to 715 s each on 16 vCPUs (AMD EPYC, Intel Xeon).", "r²SCAN+rVV10 single point of a slab in our DFT code, 3 runs (108 to 306 atoms): 74 to 875 s each on 16 vCPUs (Intel Xeon).", "HSE06 band edges of AlInP₂, at listed points and over the zone, in our DFT code (4 atoms): 9 s on 16 vCPUs (AMD EPYC).", "HSE06 band edges of Bi₁₂GeO₂₀, at listed points and over the zone, in our DFT code (33 atoms): 41 s on 16 vCPUs (AMD EPYC).", "HSE06 band edges of Bi₁₂GeO₂₀ over the zone, without and with spin–orbit coupling, each started from r²SCAN, in our DFT code (33 atoms): 782 s on 16 vCPUs (Intel Xeon)."]}